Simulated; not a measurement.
{"property": "nucleation of a metal on a surface: a small cluster, flat against heaped", "metal": "Ru", "atoms": 3, "substrate": "Ti(0001)", "series": ["Ru clusters on Ti(0001), by the number of atoms", "Clusters of 3 atoms on Ti(0001), by the metal", "Clusters of 3 Ru atoms, by the substrate"], "slab": "The slab was cut from the bulk crystal, and its lowest 32 atoms are held. Its cell has 64 atoms.", "method": "Plane-wave PAW DFT, with a dipole correction, a 3×3 k-mesh and 0.15 eV of Gaussian smearing, from which the energies are extrapolated to none. PBEsol (cutoff 420 eV) chose the structures. r²SCAN+rVV10 (450 eV) and RPBE (420 eV) relaxed those again wherever they give a value, with no wider search. Each of these has its own lattice constant, with r²SCAN+rVV10's c/a. In the DFT code each final energy had a search for lower electronic states with collinear spins, which doesn't try every magnetic order. There is no spin–orbit, zero-point or thermal term, and no vibrations were calculated. The free atom is in each method's lowest state, which needn't be the real atom's.", "search": "The learned potentials PET-MAD-S v1.6.0 and PET-OMat-S v1.0.0 (with D3) relaxed 200 random, grown and altered starts, and any that split or came within 4.3 Å of its periodic image was dropped. PBEsol at 420 eV on a 2×2 k-mesh shifted off Γ began to relax 8 of their low structures, and went on with 4, of which 2 had the full settings. A potential also chose some of the relaxations' steps, but every structure here ends on DFT's own forces (at most 0.06 eV/Å, or 0.08 in the other relaxed methods).", "definitions": "A cluster is heaped if an atom sits on top of others, or stands over 1.2 Å above one and clearly further from the slab, so an upright one counts. Any other is called flat, and can be tilted, puckered or even three-dimensional. Either may be a saddle. One under which a bond of the slab has parted counts apart, as reacted. Reactions, alloying and defects weren't searched for. But for their difference, the energies are of the lower of flat and heaped, and a positive binding is a gain.", "known_errors": "This method missed our own marks against measurements. In r²SCAN+rVV10, dimers' binding on metals had a median error of 47% (0.09 eV; always guessing the measured median gives 34%), too strong in 6 of 14, with the right sign in 10 of 11 changes over 0.1 eV. Lone atoms' binding, nearly all on metals, had a median error of 26% (0.53 eV; always guessing the measured median gives 15%), too strong in 21 of 26, with the right sign in 48 of 62 changes over 0.1 eV. Whether the flat cluster of six is the lower gave the observed wetting in 50 of 59 pairs, and wrongly said 'wets' in 9 and 'does not wet' in 0, while guessing that metals alone are wetted gets 50. No nitride, silica or passivated face was among these. A search of twice the effort from another seed, on 25 random pairs of this sort, ended over 0.1 eV lower for 8 of 129 structures and as much higher for 1 (by at most 1.2 eV, or 11% of that one's binding against free atoms). It found 6 forms that the first hadn't, and missed 3. With a denser mesh (and a metal one layer thicker) or a wider sheet, the binding per atom of 12 clusters of four against free atoms moved by at most 0.09 eV (2%). Heaped less flat moved by at most 0.11 eV (10% of its mean size), but for one case whose new search missed the lowest heap, by 2.0 eV.", "doubts": ["Some of these results are doubtful; see the notes after them."], "energies_eV": {"binding per atom, against lone adatoms": {"PBEsol": -0.07, "r²SCAN+rVV10": 0.14, "RPBE": -0.06}, "binding of the last atom, against a lone adatom": {"PBEsol": -0.06, "r²SCAN+rVV10": 0.21, "RPBE": -0.05}, "energy per atom over the bulk metal": {"PBEsol": -0.12, "r²SCAN+rVV10": 0.07, "RPBE": -0.33}, "binding per atom, against free atoms": {"PBEsol": 7.89, "r²SCAN+rVV10": 6.6, "RPBE": 6.31}}, "agreement_on_the_sign": {"binding per atom, against lone adatoms": "the methods disagree"}, "forms_not_found": {"heaped": "The potentials' search gave no heaped structure, so DFT tried none."}, "structures_in_PBEsol": {"surface_cell_ang": [[11.6, 0.0], [5.8, 10.05]], "flat": {"shape": "planar", "raised_atoms": 0, "distances_between_neighbours_ang": [2.93, 2.93], "each_atom's_nearest_in_the_slab_ang": ["Ti 2.29, Ti 2.34, Ti 2.37", "Ti 2.31, Ti 2.31, Ti 2.62", "Ti 2.29, Ti 2.34, Ti 2.37"], "heights_over_the_clean_slab's_highest_atom_but_H_ang": [1.57, 1.56, 1.57], "largest_move_of_a_slab_atom_but_H_ang": 0.43, "atoms'_Hirshfeld_moments_muB": [0.0, 0.0, 0.0], "moment_of_the_cell_muB": 11.8, "work_function_eV": 4.37, "binding_within_the_cluster_lifted_off_and_frozen_eV": 3.93, "binding_of_that_frozen_cluster_to_the_slab_eV": 19.75, "distance_to_its_periodic_image_ang": 6.2, "atoms_from_its_middle_ang": ["Ru -2.71 -0.38 0.00", "Ru 0.00 0.75 -0.01", "Ru 2.71 -0.38 0.00"], "nearest_slab_atoms_ang": ["Ti -2.86 -1.94 -1.66", "Ti 2.86 -1.94 -1.66", "Ti -1.52 0.64 -1.74", "Ti 1.53 0.64 -1.74", "Ti -4.32 0.53 -1.48", "Ti 4.32 0.53 -1.48", "Ti 0.00 3.02 -1.33", "Ti 0.00 -1.64 -1.27"]}}, "lone_adatom": {"binding_against_the_free_atom_eV": {"PBEsol": 7.96, "r²SCAN+rVV10": 6.46, "RPBE": 6.37}, "in_PBEsol": {"each_atom's_nearest_in_the_slab_ang": ["Ti 2.32, Ti 2.32, Ti 2.32"], "heights_over_the_clean_slab's_highest_atom_but_H_ang": [1.54], "largest_move_of_a_slab_atom_but_H_ang": 0.17, "atoms'_Hirshfeld_moments_muB": [0.0], "moment_of_the_cell_muB": 13.4, "work_function_eV": 4.41}}, "free_atom's_unpaired_electrons": {"PBEsol": 4.0, "r²SCAN+rVV10": 4.0, "RPBE": 4.0}, "bulk_metal_cohesive_energy_eV": {"PBEsol": 7.77, "r²SCAN+rVV10": 6.67, "RPBE": 5.98}, "clean_slab_in_PBEsol": {"work_function_eV": 4.47}, "other_runs": "Those of the lone adatom, the clean slab and the other references are in this pair's record of two atoms, and each smaller cluster's in its own.", "notes_on_the_results": {"doubts": ["Under the lone adatom, the slab's own moment changed by -4 μB in PBEsol.", "Under the flat cluster of 2, the slab's own moment changed by -5 μB in PBEsol.", "Under the flat cluster, the slab's own moment changed by -5 μB in PBEsol.", "The program questioned the state or energy of the lone adatom in PBEsol (unconfirmed_state), the flat cluster of 2 in PBEsol (unconfirmed_state), the flat cluster in PBEsol (unconfirmed_state) and the clean slab in PBEsol (unconfirmed_state).", "The clean slab is magnetic in PBEsol, r²SCAN+rVV10 and RPBE, which may be an artefact, and the energies there include whatever of that magnetism the metal quenches."]}, "run_times": ["search for a cluster's structures on the learned potential PET-MAD-S v1.6.0 (67 atoms): 584 s on 8 vCPUs (AMD EPYC).", "search for a cluster's structures on the learned potential PET-OMat-S v1.0.0 (67 atoms): 399 s on 8 vCPUs (AMD EPYC).", "PBEsol points of a first look at a cluster (first steps chosen on PET-MAD-S v1.6.0, corrected to them), in the DFT code, 5 runs (67 atoms): 391 to 494 s each on 8 vCPUs (AMD EPYC).", "PBEsol points of a first look at a cluster (first steps chosen on PET-OMat-S v1.0.0, corrected to them), in the DFT code, 3 runs (67 atoms): 297 to 490 s each on 8 vCPUs (AMD EPYC).", "PBEsol points that relax a cluster (first steps chosen on PET-MAD-S v1.6.0, corrected to them), in the DFT code (67 atoms): 236 s on 8 vCPUs (AMD EPYC).", "PBEsol points that relax a cluster (first steps chosen on PET-OMat-S v1.0.0, corrected to them), in the DFT code (67 atoms): 194 s on 8 vCPUs (AMD EPYC).", "PBEsol points that relax a cluster, with the search for lower states (first steps chosen on PET-MAD-S v1.6.0, corrected to them), in the DFT code (67 atoms): 1,824 s on 16 vCPUs (AMD EPYC).", "PBEsol points that relax a cluster, with the search for lower states (first steps chosen on PET-OMat-S v1.0.0, corrected to them), in the DFT code (67 atoms): 2,002 s on 16 vCPUs (AMD EPYC).", "r²SCAN+rVV10 points that relax a cluster, with the search for lower states (first steps chosen on PET-MAD-S v1.6.0, corrected to them), in the DFT code (67 atoms): 999 s on 16 vCPUs (Intel Xeon).", "RPBE points that relax a cluster, with the search for lower states (first steps chosen on PET-MAD-S v1.6.0, corrected to them), in the DFT code (67 atoms): 783 s on 16 vCPUs (Intel Xeon).", "PBEsol single points of a cluster lifted off its slab, with the search for lower states, in the DFT code (3 atoms): 139 s on 8 vCPUs (AMD EPYC)."]}